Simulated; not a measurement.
{"material": "P6₃/mmc MoS₂(0001) on I4/mcm KN₃(112)", "family": "junctions of semiconductors and insulators", "design": {"substrate": "KN3", "film": "MoS2", "fit": 1}, "method": "One abrupt interface between two stoichiometric slabs in vacuum, at 0 K, with the film strained to the substrate. Indices are on the axes of each space group's standard setting. Each crystal was relaxed beforehand in r²SCAN+rVV10 in VASP. The learned potential PET-MAD ranked its faces and endings, and with D3 chose the arrangement, and but for magnetic metals and some other magnets set the film's thinning and inner displacements and each slab's far face, which DFT holds as they are. r²SCAN+rVV10 in our DFT code (PAW, 480 eV, dipole correction) relaxed up to 6 Å on each side of the interface, and the same atoms of each slab alone, for up to three pairs of endings. The values are those of the pair with the highest work of separation less the cost of its two cuts, which is the potential's less what the bare slabs gain in DFT. Band edges are those of the unstrained bulk crystals in HSE06, plus any spin–orbit shift from r²SCAN in VASP, lined up by the atoms' potentials in each slab's middle, and followed to the interface along any field there.", "check_against_measurements": {"summary": "The valence offsets were compared with published measurements on 103 pairs, whatever face was measured, and the conduction offsets on 40, many of them derived from measured gaps. They were 0.91 and 0.93 eV off (root mean square). Half of the valence offsets were within 0.38 eV, but 19 missed by over 1 eV, and the worst by 3.9 eV. Sorted afterwards, those with a face that is said to be made neutral by a partly filled plane, or with a warning of a field, did no better than predicting no change, and those with a gap of over 6 eV were about 1.2 eV off. The work and the dipole are unchecked. About a fifth of the library was added after this comparison: most of its magnets, ordered alloys and semimetals, every crystal of over 24 atoms, and those with Pr, Nd or a noble gas.", "properties": {"valence offset": {"bar": "missed, with a mean error in a change of 0.92 eV, against a bar of 0.35 and 1.76 for predicting no change", "least_change_taken_as_resolved": "0.95 eV"}, "conduction offset": {"bar": "missed, with a mean error in a change of 0.70 eV, against a bar of 0.35 and 1.42 for predicting no change", "least_change_taken_as_resolved": "0.95 eV"}}}, "warnings": ["Nothing tests how far the two crystals would react in time, or whether this interface could be grown. Other faces, endings or oxygen contents can give very different values."], "substrate": {"formula": "KN3", "space_group": "I4/mcm", "lattice_lengths_A": [6.058, 6.058, 6.907], "face": "(112)", "cells_in_the_ending": 1, "outer_planes_before_relaxing": "N, K₂N₄ at 0.7 Å, N at 1.5 Å, N at 2.7 Å", "on_the_relaxed_bare_face": "each element's outermost atom lies at a depth of 0.0 Å for N and 0.6 Å for K", "hse06_gap_eV": 5.52, "r2scan_rvv10_gap_without_spin_orbit_coupling_eV": 4.62, "spin_orbit_coupling_included": false, "bare_ionisation_energy_eV": 5.5, "bare_electron_affinity_eV": -0.02}, "film": {"formula": "MoS2", "space_group": "P6_3/mmc", "lattice_lengths_A": [3.175, 3.175, 12.402], "face": "(0001)", "cells_in_the_ending": 1, "outer_planes_before_relaxing": "S, Mo at 1.6 Å", "on_the_relaxed_bare_face": "each element's outermost atom lies at a depth of 0.0 Å for S and 1.6 Å for Mo", "note": "The lattice lengths are the unstrained crystal's, and the bare levels the strained film's.", "hse06_gap_eV": 1.45, "r2scan_rvv10_gap_without_spin_orbit_coupling_eV": 1.01, "spin_orbit_coupling_included": true, "bare_ionisation_energy_eV": 5.67, "bare_electron_affinity_eV": 4.23}, "fit": "11 cells of MoS₂(0001) on 2 of KN₃(112), with [5-4-10] along [1-10], in 94.3 Å² and 244 atoms; the film is strained by +3.1% and −4.7% in the plane and +1.2% along its normal", "values": {"valence_offset_eV": 0.1, "conduction_offset_eV": -3.97, "work_of_separation_J_per_m2": 0.28, "shortest_distance_across_A": 3.07, "interface_dipole_eV": 0.27, "alignment": "between types I and II, as the two valence edges are nearly level"}, "standard_errors": {}, "definitions": {"valence_offset_eV": "The film's valence edge less the substrate's.", "conduction_offset_eV": "The film's conduction edge less the substrate's.", "work_of_separation_J_per_m2": "The energy to part the interface into two relaxed slabs, with the film still strained.", "shortest_distance_across_A": "The shortest distance between an atom of the substrate and one of the film.", "interface_dipole_eV": "How far joining raises the film's levels against the substrate's, from where a common vacuum level puts them."}, "search": ["the learned potential PET-MAD, with D3's dispersion, relaxed 32 placings, and has a work of separation of 0.33 J/m² for this one", "KN₃ ends, before relaxing and in one cell of its face, in N, K₂N₄ at 0.7 Å, N at 1.5 Å, N at 2.7 Å", "MoS₂ ends, before relaxing and in one cell of its face, in S, Mo at 1.6 Å"], "other_endings": [], "bonding": "shortest distance across 3.07 Å (S–N, the film's atom first); contacts within 1.17 times their covalent radii and 0.7 Å of both atoms' shortest: S–K 5.3 per nm² at 3.31–3.58 Å", "structure": {"cell_A": [[0.0, 8.568, 0.0], [-11.005, 0.0, 0.0], [0.0, 0.0, 56.0]], "symbols": "N K K N N N N N N K K N N N N N N K K N N N N N N K K N N N N N N K K N N N N N N K K N N N N N N K K N N N N N N K K N N N N N N K K N N N N N N K K N N N N N N K K N N N N N N K K N N N N N N K K N N N N N N K K N N N N N S Mo S S Mo S S Mo S S Mo S S Mo S S Mo S S Mo S S Mo S S Mo S S Mo S S Mo S S Mo S S Mo S S Mo S S Mo S S Mo S S Mo S S Mo S S Mo S S Mo S S Mo S S Mo S S Mo S S Mo S S Mo S S Mo S S Mo S S Mo S S Mo S S Mo S S Mo S S Mo S S Mo S S Mo S S Mo S S Mo S S Mo S S Mo S S Mo S S Mo S S Mo S S Mo S S Mo S S Mo S", "substrate_atoms": 112, "positions_from_the_learned_potential_A": [[-4.84, 6.43, 7.2], [-3.15, 8.49, 7.76], [-3.15, 4.36, 7.76], [-0.33, 6.43, 7.81], [-0.37, 2.14, 7.8], [-0.37, 0.97, 7.8], [-0.36, 3.32, 7.79], [-1.33, 6.43, 8.44], [-2.85, 2.14, 9.59], [-0.95, 4.3, 10.44], [-0.95, 8.56, 10.44], [-3.72, 2.14, 10.38], [-3.69, 6.42, 10.44], [-3.69, 5.25, 10.45], [-3.7, 7.6, 10.44], [-4.6, 2.14, 11.16], [-0.58, 6.43, 12.4], [-4.25, 0.0, 13.15], [-4.25, 4.28, 13.15], [-1.5, 6.43, 13.15], [-1.5, 2.14, 13.15], [-1.5, 0.96, 13.15], [-1.5, 3.32, 13.15], [-2.42, 6.43, 13.89], [-3.92, 2.14, 15.09], [-2.08, 4.28, 15.83], [-2.08, 0.0, 15.83], [-4.84, 2.14, 15.83], [-4.84, 6.43, 15.83], [-4.84, 5.24, 15.83], [-4.84, 7.61, 15.83], [-0.25, 2.14, 16.58], [-1.75, 6.43, 17.78], [-5.42, 0.0, 18.52], [-5.42, 4.28, 18.52], [-2.67, 6.43, 18.52], [-2.67, 2.14, 18.52], [-2.67, 0.96, 18.52], [-2.67, 3.32, 18.52], [-3.59, 6.43, 19.27], [-5.06, 2.14, 20.48], [-3.22, 4.31, 21.24], [-3.23, 8.56, 21.27], [-0.45, 2.13, 21.26], [-0.49, 6.43, 21.19], [-0.49, 5.25, 21.19], [-0.49, 7.6, 21.2], [-1.33, 2.13, 22.04], [-2.85, 6.45, 23.26], [-1.03, 8.54, 24.03], [-1.03, 4.33, 23.94], [-3.89, 6.45, 23.83], [-3.83, 2.18, 23.81], [-3.87, 1.01, 23.84], [-3.78, 3.36, 23.79], [-4.91, 6.44, 24.39], [-10.34, 6.43, 7.2], [-8.65, 8.49, 7.76], [-8.65, 4.36, 7.76], [-5.83, 6.43, 7.81], [-5.87, 2.14, 7.8], [-5.87, 0.97, 7.8], [-5.87, 3.32, 7.79], [-6.83, 6.43, 8.44], [-8.35, 2.14, 9.59], [-6.45, 4.3, 10.44], [-6.45, 8.56, 10.44], [-9.23, 2.14, 10.38], [-9.2, 6.42, 10.44], [-9.2, 5.25, 10.45], [-9.2, 7.6, 10.44], [-10.1, 2.14, 11.16], [-6.08, 6.43, 12.4], [-9.75, 0.0, 13.15], [-9.75, 4.28, 13.15], [-7.0, 6.43, 13.15], [-7.0, 2.14, 13.15], [-7.0, 0.96, 13.15], [-7.0, 3.32, 13.15], [-7.92, 6.43, 13.89], [-9.42, 2.14, 15.09], [-7.59, 4.28, 15.83], [-7.59, 0.0, 15.83], [-10.34, 2.14, 15.83], [-10.34, 6.43, 15.83], [-10.34, 5.24, 15.83], [-10.34, 7.61, 15.83], [-5.76, 2.14, 16.58], [-7.25, 6.43, 17.78], [-10.92, 0.0, 18.52], [-10.92, 4.28, 18.52], [-8.17, 6.43, 18.52], [-8.17, 2.14, 18.52], [-8.17, 0.96, 18.52], [-8.17, 3.32, 18.52], [-9.09, 6.43, 19.27], [-10.58, 2.14, 20.48], [-8.73, 4.29, 21.25], [-8.73, 8.55, 21.27], [-5.95, 2.14, 21.24], [-5.98, 6.41, 21.19], [-5.97, 5.24, 21.19], [-5.98, 7.59, 21.18], [-6.85, 2.13, 22.01], [-8.25, 6.4, 23.17], [-6.56, 8.55, 23.98], [-6.53, 4.27, 23.97], [-9.3, 6.41, 23.71], [-9.31, 2.09, 23.86], [-9.29, 0.91, 23.91], [-9.34, 3.26, 23.81], [-10.34, 6.41, 24.23], [-0.85, 0.04, 48.8], [-10.55, 1.34, 47.24], [-0.85, 0.04, 45.68], [-10.59, 1.35, 42.63], [-0.89, 0.05, 41.07], [-10.59, 1.35, 39.5], [-0.9, 0.05, 36.35], [-10.59, 1.36, 34.79], [-0.9, 0.05, 33.23], [-10.61, 1.36, 30.18], [-0.93, 0.06, 28.64], [-10.63, 1.37, 27.06], [-2.85, 2.38, 48.8], [-1.54, 3.68, 47.24], [-2.85, 2.38, 45.68], [-1.58, 3.69, 42.63], [-2.89, 2.39, 41.07], [-1.58, 3.69, 39.5], [-2.9, 2.39, 36.35], [-1.59, 3.69, 34.79], [-2.9, 2.39, 33.23], [-1.62, 3.69, 30.2], [-2.93, 2.39, 28.63], [-1.62, 3.7, 27.08], [-1.85, 5.49, 48.8], [-0.54, 6.8, 47.24], [-1.85, 5.49, 45.68], [-0.58, 6.81, 42.63], [-1.89, 5.5, 41.07], [-0.58, 6.81, 39.5], [-1.9, 5.51, 36.35], [-0.59, 6.81, 34.79], [-1.9, 5.5, 33.23], [-0.61, 6.82, 30.2], [-1.93, 5.51, 28.65], [-0.63, 6.81, 27.08], [-5.85, 1.6, 48.8], [-4.54, 2.9, 47.24], [-5.85, 1.6, 45.68], [-4.58, 2.91, 42.63], [-5.9, 1.61, 41.07], [-4.59, 2.91, 39.5], [-5.9, 1.61, 36.35], [-4.59, 2.91, 34.79], [-5.9, 1.61, 33.23], [-4.62, 2.92, 30.19], [-5.93, 1.62, 28.62], [-4.62, 2.92, 27.06], [-4.85, 4.72, 48.8], [-3.54, 6.02, 47.24], [-4.85, 4.72, 45.68], [-3.58, 6.03, 42.63], [-4.89, 4.72, 41.07], [-3.58, 6.03, 39.5], [-4.9, 4.73, 36.35], [-3.59, 6.03, 34.79], [-4.9, 4.73, 33.23], [-3.63, 6.04, 30.2], [-4.92, 4.73, 28.62], [-3.6, 6.03, 27.07], [-3.85, 7.83, 48.8], [-2.54, 0.57, 47.24], [-3.85, 7.83, 45.68], [-2.58, 0.57, 42.63], [-3.89, 7.84, 41.07], [-2.58, 0.57, 39.5], [-3.9, 7.84, 36.35], [-2.59, 0.58, 34.79], [-3.9, 7.84, 33.23], [-2.62, 0.58, 30.19], [-3.92, 7.84, 28.62], [-2.61, 0.58, 27.07], [-8.86, 0.82, 48.8], [-7.55, 2.12, 47.24], [-8.85, 0.82, 45.68], [-7.59, 2.13, 42.63], [-8.9, 0.83, 41.07], [-7.59, 2.13, 39.5], [-8.9, 0.83, 36.35], [-7.59, 2.13, 34.79], [-8.9, 0.83, 33.23], [-7.62, 2.14, 30.17], [-8.93, 0.83, 28.6], [-7.61, 2.15, 27.04], [-7.85, 3.94, 48.8], [-6.55, 5.24, 47.24], [-7.85, 3.94, 45.68], [-6.59, 5.25, 42.63], [-7.9, 3.94, 41.07], [-6.59, 5.25, 39.5], [-7.9, 3.95, 36.35], [-6.59, 5.25, 34.79], [-7.9, 3.95, 33.23], [-6.62, 5.26, 30.17], [-7.93, 3.95, 28.61], [-6.62, 5.26, 27.06], [-6.85, 7.05, 48.8], [-5.54, 8.35, 47.24], [-6.85, 7.05, 45.68], [-5.58, 8.36, 42.63], [-6.9, 7.06, 41.07], [-5.59, 8.36, 39.5], [-6.9, 7.06, 36.35], [-5.59, 8.37, 34.79], [-6.9, 7.06, 33.23], [-5.62, 8.37, 30.18], [-6.93, 7.07, 28.61], [-5.61, 8.37, 27.07], [-10.86, 3.16, 48.8], [-9.55, 4.46, 47.24], [-10.86, 3.16, 45.68], [-9.59, 4.47, 42.63], [-10.9, 3.17, 41.07], [-9.59, 4.47, 39.5], [-10.9, 3.17, 36.35], [-9.59, 4.47, 34.79], [-10.9, 3.17, 33.23], [-9.62, 4.48, 30.19], [-10.93, 3.18, 28.63], [-9.62, 4.48, 27.06], [-9.86, 6.27, 48.8], [-8.55, 7.58, 47.24], [-9.85, 6.27, 45.68], [-8.59, 7.58, 42.63], [-9.9, 6.28, 41.07], [-8.59, 7.59, 39.5], [-9.9, 6.28, 36.35], [-8.59, 7.59, 34.79], [-9.9, 6.28, 33.23], [-8.61, 7.6, 30.17], [-9.93, 6.29, 28.62], [-8.62, 7.59, 27.04]], "relaxed_positions_A": [[-4.84, 6.43, 7.2], [-3.15, 8.49, 7.76], [-3.15, 4.36, 7.76], [-0.33, 6.43, 7.81], [-0.37, 2.14, 7.8], [-0.37, 0.97, 7.8], [-0.36, 3.32, 7.79], [-1.33, 6.43, 8.44], [-2.85, 2.14, 9.59], [-0.95, 4.3, 10.44], [-0.95, 8.56, 10.44], [-3.72, 2.14, 10.38], [-3.69, 6.42, 10.44], [-3.69, 5.25, 10.45], [-3.7, 7.6, 10.44], [-4.6, 2.14, 11.16], [-0.58, 6.43, 12.4], [-4.25, 0.0, 13.15], [-4.25, 4.28, 13.15], [-1.5, 6.43, 13.15], [-1.5, 2.14, 13.15], [-1.5, 0.96, 13.15], [-1.5, 3.32, 13.15], [-2.42, 6.43, 13.89], [-3.92, 2.14, 15.09], [-2.08, 4.28, 15.83], [-2.08, 0.0, 15.83], [-4.84, 2.14, 15.83], [-4.84, 6.43, 15.83], [-4.84, 5.24, 15.83], [-4.84, 7.61, 15.83], [-0.25, 2.14, 16.58], [-1.75, 6.43, 17.78], [-5.42, 0.0, 18.52], [-5.42, 4.28, 18.52], [-2.67, 6.43, 18.52], [-2.67, 2.14, 18.52], [-2.67, 0.96, 18.52], [-2.67, 3.32, 18.52], [-3.59, 6.43, 19.27], [-5.07, 2.14, 20.48], [-3.22, 4.3, 21.22], [-3.23, 8.56, 21.25], [-0.46, 2.13, 21.26], [-0.49, 6.43, 21.2], [-0.49, 5.26, 21.19], [-0.49, 7.61, 21.21], [-1.35, 2.13, 22.04], [-2.84, 6.45, 23.27], [-1.03, 8.54, 23.96], [-1.02, 4.33, 23.87], [-3.9, 6.44, 23.8], [-3.84, 2.18, 23.84], [-3.89, 1.0, 23.87], [-3.79, 3.36, 23.83], [-4.94, 6.43, 24.32], [-10.34, 6.43, 7.2], [-8.65, 8.49, 7.76], [-8.65, 4.36, 7.76], [-5.83, 6.43, 7.81], [-5.87, 2.14, 7.8], [-5.87, 0.97, 7.8], [-5.87, 3.32, 7.79], [-6.83, 6.43, 8.44], [-8.35, 2.14, 9.59], [-6.45, 4.3, 10.44], [-6.45, 8.56, 10.44], [-9.23, 2.14, 10.38], [-9.2, 6.42, 10.44], [-9.2, 5.25, 10.45], [-9.2, 7.6, 10.44], [-10.1, 2.14, 11.16], [-6.08, 6.43, 12.4], [-9.75, 0.0, 13.15], [-9.75, 4.28, 13.15], [-7.0, 6.43, 13.15], [-7.0, 2.14, 13.15], [-7.0, 0.96, 13.15], [-7.0, 3.32, 13.15], [-7.92, 6.43, 13.89], [-9.42, 2.14, 15.09], [-7.59, 4.28, 15.83], [-7.59, 0.0, 15.83], [-10.34, 2.14, 15.83], [-10.34, 6.43, 15.83], [-10.34, 5.24, 15.83], [-10.34, 7.61, 15.83], [-5.76, 2.14, 16.58], [-7.25, 6.43, 17.78], [-10.92, 0.0, 18.52], [-10.92, 4.28, 18.52], [-8.17, 6.43, 18.52], [-8.17, 2.14, 18.52], [-8.17, 0.96, 18.52], [-8.17, 3.32, 18.52], [-9.09, 6.43, 19.27], [-10.58, 2.14, 20.49], [-8.73, 4.28, 21.22], [-8.74, 8.55, 21.22], [-5.97, 2.14, 21.24], [-5.99, 6.42, 21.19], [-5.98, 5.24, 21.19], [-5.99, 7.6, 21.19], [-6.87, 2.13, 21.99], [-8.29, 6.4, 23.18], [-6.57, 8.54, 23.89], [-6.53, 4.27, 23.88], [-9.33, 6.41, 23.74], [-9.32, 2.1, 23.87], [-9.31, 0.93, 23.88], [-9.34, 3.28, 23.86], [-10.36, 6.42, 24.29], [-0.83, 0.03, 48.86], [-10.52, 1.34, 47.3], [-0.83, 0.04, 45.74], [-10.56, 1.35, 42.69], [-0.87, 0.04, 41.13], [-10.57, 1.35, 39.56], [-0.87, 0.05, 36.41], [-10.57, 1.35, 34.85], [-0.88, 0.04, 33.28], [-10.62, 1.36, 30.18], [-0.93, 0.06, 28.62], [-10.64, 1.37, 27.05], [-2.83, 2.37, 48.86], [-1.52, 3.67, 47.3], [-2.83, 2.37, 45.74], [-1.56, 3.68, 42.69], [-2.87, 2.38, 41.13], [-1.56, 3.68, 39.56], [-2.88, 2.38, 36.41], [-1.57, 3.69, 34.85], [-2.88, 2.38, 33.28], [-1.62, 3.69, 30.18], [-2.94, 2.39, 28.62], [-1.63, 3.7, 27.07], [-1.83, 5.49, 48.86], [-0.52, 6.79, 47.3], [-1.83, 5.49, 45.74], [-0.56, 6.8, 42.69], [-1.87, 5.5, 41.13], [-0.56, 6.8, 39.56], [-1.88, 5.5, 36.41], [-0.57, 6.8, 34.85], [-1.88, 5.5, 33.28], [-0.62, 6.82, 30.19], [-1.93, 5.51, 28.64], [-0.64, 6.81, 27.07], [-5.83, 1.59, 48.86], [-4.52, 2.9, 47.3], [-5.83, 1.59, 45.74], [-4.56, 2.9, 42.69], [-5.87, 1.6, 41.13], [-4.56, 2.9, 39.56], [-5.88, 1.6, 36.41], [-4.57, 2.91, 34.85], [-5.88, 1.6, 33.28], [-4.63, 2.92, 30.18], [-5.94, 1.62, 28.61], [-4.63, 2.92, 27.05], [-4.83, 4.71, 48.86], [-3.52, 6.01, 47.3], [-4.83, 4.71, 45.74], [-3.56, 6.02, 42.69], [-4.87, 4.72, 41.13], [-3.56, 6.02, 39.56], [-4.88, 4.72, 36.41], [-3.57, 6.02, 34.85], [-4.88, 4.72, 33.28], [-3.63, 6.04, 30.19], [-4.93, 4.73, 28.61], [-3.61, 6.03, 27.06], [-3.83, 7.82, 48.86], [-2.52, 0.56, 47.3], [-3.83, 7.82, 45.74], [-2.56, 0.57, 42.69], [-3.87, 7.83, 41.13], [-2.56, 0.57, 39.56], [-3.88, 7.83, 36.41], [-2.57, 0.57, 34.85], [-3.88, 7.83, 33.28], [-2.63, 0.58, 30.18], [-3.93, 7.84, 28.61], [-2.62, 0.58, 27.05], [-8.83, 0.81, 48.86], [-7.52, 2.12, 47.3], [-8.83, 0.81, 45.74], [-7.56, 2.12, 42.69], [-8.87, 0.82, 41.13], [-7.56, 2.13, 39.56], [-8.88, 0.82, 36.41], [-7.57, 2.13, 34.85], [-8.88, 0.82, 33.28], [-7.63, 2.14, 30.17], [-8.94, 0.84, 28.6], [-7.63, 2.14, 27.04], [-7.83, 3.93, 48.86], [-6.52, 5.23, 47.3], [-7.83, 3.93, 45.74], [-6.56, 5.24, 42.69], [-7.87, 3.94, 41.13], [-6.56, 5.24, 39.56], [-7.88, 3.94, 36.41], [-6.57, 5.24, 34.85], [-7.88, 3.94, 33.28], [-6.63, 5.26, 30.17], [-7.94, 3.95, 28.61], [-6.63, 5.26, 27.05], [-6.83, 7.04, 48.86], [-5.52, 8.35, 47.3], [-6.83, 7.05, 45.74], [-5.56, 8.36, 42.69], [-6.87, 7.05, 41.13], [-5.56, 8.36, 39.56], [-6.88, 7.06, 36.41], [-5.57, 8.36, 34.85], [-6.88, 7.06, 33.28], [-5.63, 8.37, 30.17], [-6.94, 7.07, 28.61], [-5.62, 8.38, 27.05], [-10.83, 3.15, 48.86], [-9.52, 4.45, 47.3], [-10.83, 3.15, 45.74], [-9.56, 4.46, 42.69], [-10.88, 3.16, 41.13], [-9.56, 4.46, 39.56], [-10.88, 3.16, 36.41], [-9.57, 4.46, 34.85], [-10.88, 3.16, 33.28], [-9.62, 4.48, 30.18], [-10.93, 3.18, 28.62], [-9.63, 4.48, 27.05], [-9.83, 6.27, 48.86], [-8.52, 7.57, 47.3], [-9.83, 6.27, 45.74], [-8.56, 7.58, 42.69], [-9.87, 6.27, 41.13], [-8.56, 7.58, 39.56], [-9.88, 6.28, 36.41], [-8.57, 7.58, 34.85], [-9.88, 6.28, 33.28], [-8.63, 7.6, 30.17], [-9.94, 6.29, 28.61], [-8.63, 7.59, 27.03]], "largest_force_eV_per_A": 0.068}, "run_times": ["structure search with the learned potential PET-MAD and D3 (244 atoms): 695 s on 16 vCPUs (AMD EPYC).", "r²SCAN+rVV10 potentials and edges of a bulk crystal in our DFT code, 2 runs (6 to 8 atoms): 4 to 5 s each on 16 vCPUs (AMD EPYC, Intel Xeon).", "HSE06 band edges of a bulk crystal in our DFT code, 2 runs (6 to 8 atoms): 6 to 11 s each on 16 vCPUs (AMD EPYC).", "r²SCAN+rVV10 relaxation of a slab in our DFT code, 3 runs (112 to 244 atoms): 48 to 486 s each on 16 vCPUs (Intel Xeon).", "r²SCAN+rVV10 single point of a slab in our DFT code, 3 runs (112 to 244 atoms): 38 to 445 s each on 16 vCPUs (AMD EPYC, Intel Xeon)."]}